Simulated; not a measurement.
{"material": "P2₁/m HfS₃(001) on P6₃mc GaN(11-20)", "family": "junctions of semiconductors and insulators", "design": {"substrate": "GaN", "film": "HfS3", "fit": 1}, "method": "One abrupt interface between two stoichiometric slabs in vacuum, at 0 K, with the film strained to the substrate. Indices are on the axes of each space group's standard setting. Each crystal was relaxed beforehand in r²SCAN+rVV10 in VASP. The learned potential PET-MAD ranked its faces and endings, and with D3 chose the arrangement, and but for magnetic metals and some other magnets set the film's thinning and inner displacements and each slab's far face, which DFT holds as they are. r²SCAN+rVV10 in our DFT code (PAW, 480 eV, dipole correction) relaxed up to 6 Å on each side of the interface, and the same atoms of each slab alone, for up to three pairs of endings. The values are those of the pair with the highest work of separation less the cost of its two cuts, which is the potential's less what the bare slabs gain in DFT. Band edges are those of the unstrained bulk crystals in HSE06, plus any spin–orbit shift from r²SCAN in VASP, lined up by the atoms' potentials in each slab's middle, and followed to the interface along any field there.", "check_against_measurements": {"summary": "The valence offsets were compared with published measurements on 103 pairs, whatever face was measured, and the conduction offsets on 40, many of them derived from measured gaps. They were 0.91 and 0.93 eV off (root mean square). Half of the valence offsets were within 0.38 eV, but 19 missed by over 1 eV, and the worst by 3.9 eV. Sorted afterwards, those with a face that is said to be made neutral by a partly filled plane, or with a warning of a field, did no better than predicting no change, and those with a gap of over 6 eV were about 1.2 eV off. The work and the dipole are unchecked. About a fifth of the library was added after this comparison: most of its magnets, ordered alloys and semimetals, every crystal of over 24 atoms, and those with Pr, Nd or a noble gas.", "properties": {"valence offset": {"bar": "missed, with a mean error in a change of 0.92 eV, against a bar of 0.35 and 1.76 for predicting no change", "least_change_taken_as_resolved": "0.95 eV"}, "conduction offset": {"bar": "missed, with a mean error in a change of 0.70 eV, against a bar of 0.35 and 1.42 for predicting no change", "least_change_taken_as_resolved": "0.95 eV"}}}, "warnings": ["Nothing tests how far the two crystals would react in time, or whether this interface could be grown. Other faces, endings or oxygen contents can give very different values."], "substrate": {"formula": "GaN", "space_group": "P6_3mc", "lattice_lengths_A": [3.182, 3.182, 5.183], "face": "(11-20)", "cells_in_the_ending": 1, "outer_planes_before_relaxing": "Ga₂N₂, Ga₂N₂ at 1.6 Å", "on_the_relaxed_bare_face": "each element's outermost atom lies at a depth of 0.0 Å for N and 0.2 Å for Ga", "hse06_gap_eV": 3.2, "r2scan_rvv10_gap_without_spin_orbit_coupling_eV": 2.32, "spin_orbit_coupling_included": true, "bare_ionisation_energy_eV": 6.62, "bare_electron_affinity_eV": 3.42}, "film": {"formula": "HfS3", "space_group": "P2_1/m", "lattice_lengths_A": [5.096, 3.591, 8.996], "face": "(001)", "cells_in_the_ending": 1, "outer_planes_before_relaxing": "S₂, Hf at 1.6 Å, S at 2.5 Å", "on_the_relaxed_bare_face": "each element's outermost atom lies at a depth of 0.0 Å for S and 1.5 Å for Hf", "note": "The lattice lengths are the unstrained crystal's, and the bare levels the strained film's.", "hse06_gap_eV": 1.94, "r2scan_rvv10_gap_without_spin_orbit_coupling_eV": 1.41, "spin_orbit_coupling_included": true, "bare_ionisation_energy_eV": 6.62, "bare_electron_affinity_eV": 4.68}, "fit": "3 cells of HfS₃(001) on 2 of GaN(11-20), with [100] along [0001], in 57.1 Å² and 168 atoms; the film is strained by +2.3% and +1.7% in the plane and −1.0% along its normal", "values": {"valence_offset_eV": -0.62, "conduction_offset_eV": -1.88, "work_of_separation_J_per_m2": 0.35, "shortest_distance_across_A": 2.92, "interface_dipole_eV": -0.63, "alignment": "staggered (type II), with the lower conduction edge in HfS₃ and the higher valence edge in GaN"}, "standard_errors": {}, "definitions": {"valence_offset_eV": "The film's valence edge less the substrate's.", "conduction_offset_eV": "The film's conduction edge less the substrate's.", "work_of_separation_J_per_m2": "The energy to part the interface into two relaxed slabs, with the film still strained.", "shortest_distance_across_A": "The shortest distance between an atom of the substrate and one of the film.", "interface_dipole_eV": "How far joining raises the film's levels against the substrate's, from where a common vacuum level puts them."}, "search": ["the learned potential PET-MAD, with D3's dispersion, relaxed 32 placings, and has a work of separation of 0.38 J/m² for this one", "GaN ends, before relaxing and in one cell of its face, in Ga₂N₂, Ga₂N₂ at 1.6 Å", "HfS₃ ends, before relaxing and in one cell of its face, in S₂, Hf at 1.6 Å, S at 2.5 Å"], "other_endings": [], "bonding": "shortest distance across 2.92 Å (S–Ga, the film's atom first); contacts within 1.17 times their covalent radii and 0.7 Å of both atoms' shortest: none", "structure": {"cell_A": [[5.183, 0.0, 0.0], [0.0, 11.024, 0.0], [0.0, 0.0, 57.6]], "symbols": "Ga Ga N N Ga Ga N N Ga Ga N N Ga Ga N N Ga Ga N N Ga Ga N N Ga Ga N N Ga Ga N N Ga Ga N N Ga Ga N N Ga Ga N N Ga Ga N N Ga Ga N N Ga Ga N N Ga Ga N N Ga Ga N N Ga Ga N N Ga Ga N N Ga Ga N N Ga Ga N N Ga Ga N N Ga Ga N N Ga Ga N N Ga Ga N N S S Hf S S Hf S S S S Hf S S Hf S S S S Hf S S Hf S S S S Hf S S Hf S S S S Hf S S Hf S S S S Hf S S Hf S S S S Hf S S Hf S S S S Hf S S Hf S S S S Hf S S Hf S S", "substrate_atoms": 96, "positions_from_the_learned_potential_A": [[5.06, 0.73, 7.19], [2.46, 4.78, 7.19], [3.25, 0.93, 6.96], [0.66, 4.57, 6.97], [5.18, 3.65, 8.51], [2.59, 1.86, 8.51], [3.23, 3.68, 8.55], [0.64, 1.84, 8.55], [5.18, 0.91, 10.17], [2.59, 4.6, 10.17], [3.22, 0.93, 10.14], [0.63, 4.58, 10.14], [5.18, 3.67, 11.74], [2.59, 1.84, 11.74], [3.23, 3.67, 11.74], [0.64, 1.84, 11.74], [5.18, 0.92, 13.33], [2.59, 4.59, 13.33], [3.23, 0.92, 13.33], [0.64, 4.59, 13.33], [5.18, 3.67, 14.92], [2.59, 1.84, 14.92], [3.23, 3.67, 14.92], [0.64, 1.84, 14.92], [5.18, 0.92, 16.51], [2.59, 4.59, 16.51], [3.23, 0.92, 16.51], [0.64, 4.59, 16.51], [5.18, 3.67, 18.1], [2.59, 1.84, 18.1], [3.23, 3.67, 18.1], [0.64, 1.84, 18.1], [0.0, 0.91, 19.69], [2.59, 4.6, 19.69], [3.23, 0.92, 19.69], [0.64, 4.6, 19.68], [0.0, 3.67, 21.25], [2.59, 1.84, 21.27], [3.23, 3.68, 21.27], [0.64, 1.83, 21.26], [0.01, 0.9, 22.89], [2.6, 4.61, 22.89], [3.24, 0.92, 22.89], [0.65, 4.61, 22.84], [5.06, 3.5, 24.2], [2.49, 2.02, 24.3], [3.26, 3.71, 24.42], [0.67, 1.84, 24.4], [5.06, 6.24, 7.19], [2.46, 10.3, 7.19], [3.25, 6.45, 6.96], [0.66, 10.09, 6.97], [5.18, 9.17, 8.51], [2.59, 7.37, 8.51], [3.23, 9.19, 8.55], [0.64, 7.35, 8.55], [5.18, 6.42, 10.17], [2.59, 10.11, 10.17], [3.22, 6.44, 10.14], [0.63, 10.09, 10.14], [5.18, 9.19, 11.74], [2.59, 7.35, 11.74], [3.23, 9.19, 11.74], [0.64, 7.35, 11.74], [5.18, 6.43, 13.33], [2.59, 10.11, 13.33], [3.23, 6.43, 13.33], [0.64, 10.11, 13.33], [5.18, 9.19, 14.92], [2.59, 7.35, 14.92], [3.23, 9.19, 14.92], [0.64, 7.35, 14.92], [5.18, 6.43, 16.51], [2.59, 10.11, 16.51], [3.23, 6.43, 16.51], [0.64, 10.11, 16.51], [5.18, 9.19, 18.1], [2.59, 7.35, 18.1], [3.23, 9.19, 18.1], [0.64, 7.35, 18.1], [0.0, 6.44, 19.69], [2.59, 10.11, 19.69], [3.23, 6.43, 19.68], [0.64, 10.11, 19.69], [0.0, 9.19, 21.29], [2.59, 7.36, 21.26], [3.23, 9.2, 21.28], [0.64, 7.35, 21.27], [0.01, 6.43, 22.9], [2.61, 10.11, 22.92], [3.25, 6.43, 22.85], [0.65, 10.11, 22.89], [5.12, 9.04, 24.36], [2.5, 7.5, 24.26], [3.27, 9.17, 24.43], [0.68, 7.34, 24.42], [0.64, 7.78, 50.63], [2.71, 7.77, 50.64], [1.68, 9.61, 49.1], [4.27, 9.61, 48.21], [1.68, 7.77, 47.28], [4.27, 7.78, 46.39], [3.23, 9.62, 44.87], [0.12, 9.6, 44.85], [1.84, 7.8, 41.81], [3.92, 7.76, 41.81], [2.88, 9.62, 40.29], [0.29, 9.61, 39.39], [2.88, 7.78, 38.45], [0.29, 7.78, 37.56], [4.43, 9.62, 36.04], [1.32, 9.6, 36.03], [3.04, 7.8, 32.99], [5.11, 7.76, 32.99], [4.08, 9.62, 31.46], [1.46, 9.6, 30.57], [4.07, 7.78, 29.62], [1.46, 7.77, 28.72], [0.54, 9.65, 27.02], [2.58, 9.64, 27.37], [0.64, 0.43, 50.63], [2.71, 0.42, 50.64], [1.68, 2.26, 49.1], [4.27, 2.26, 48.21], [1.68, 0.42, 47.28], [4.27, 0.43, 46.39], [3.23, 2.27, 44.87], [0.12, 2.25, 44.85], [1.84, 0.45, 41.81], [3.92, 0.42, 41.81], [2.88, 2.27, 40.29], [0.29, 2.26, 39.39], [2.88, 0.43, 38.45], [0.29, 0.43, 37.56], [4.43, 2.27, 36.04], [1.32, 2.25, 36.03], [3.04, 0.45, 32.99], [5.11, 0.42, 32.99], [4.08, 2.27, 31.46], [1.51, 2.28, 30.58], [4.07, 0.42, 29.64], [1.45, 0.42, 28.79], [0.4, 2.32, 27.36], [2.46, 2.16, 27.16], [0.64, 4.11, 50.63], [2.71, 4.09, 50.64], [1.68, 5.94, 49.1], [4.27, 5.94, 48.21], [1.68, 4.1, 47.28], [4.27, 4.1, 46.39], [3.23, 5.95, 44.87], [0.12, 5.93, 44.85], [1.84, 4.13, 41.81], [3.92, 4.09, 41.81], [2.88, 5.94, 40.29], [0.29, 5.94, 39.39], [2.88, 4.1, 38.45], [0.29, 4.1, 37.56], [4.43, 5.95, 36.04], [1.32, 5.93, 36.03], [3.04, 4.13, 32.99], [5.11, 4.09, 32.99], [4.08, 5.94, 31.46], [1.5, 5.95, 30.56], [4.1, 4.11, 29.62], [1.55, 4.12, 28.75], [0.44, 5.87, 27.25], [2.5, 6.03, 27.11]], "relaxed_positions_A": [[5.06, 0.73, 7.19], [2.46, 4.78, 7.19], [3.25, 0.93, 6.96], [0.66, 4.57, 6.97], [5.18, 3.65, 8.51], [2.59, 1.86, 8.51], [3.23, 3.68, 8.55], [0.64, 1.84, 8.55], [5.18, 0.91, 10.17], [2.59, 4.6, 10.17], [3.22, 0.93, 10.14], [0.63, 4.58, 10.14], [5.18, 3.67, 11.74], [2.59, 1.84, 11.74], [3.23, 3.67, 11.74], [0.64, 1.84, 11.74], [5.18, 0.92, 13.33], [2.59, 4.59, 13.33], [3.23, 0.92, 13.33], [0.64, 4.59, 13.33], [5.18, 3.67, 14.92], [2.59, 1.84, 14.92], [3.23, 3.67, 14.92], [0.64, 1.84, 14.92], [5.18, 0.92, 16.51], [2.59, 4.59, 16.51], [3.23, 0.92, 16.51], [0.64, 4.59, 16.51], [5.18, 3.67, 18.1], [2.59, 1.84, 18.1], [3.23, 3.67, 18.1], [0.64, 1.84, 18.1], [0.0, 0.92, 19.69], [2.59, 4.59, 19.69], [3.23, 0.92, 19.69], [0.64, 4.6, 19.68], [0.0, 3.67, 21.25], [2.59, 1.84, 21.26], [3.23, 3.68, 21.27], [0.64, 1.83, 21.27], [0.01, 0.9, 22.89], [2.6, 4.62, 22.89], [3.24, 0.92, 22.88], [0.66, 4.61, 22.85], [5.07, 3.51, 24.22], [2.49, 2.02, 24.26], [3.26, 3.71, 24.43], [0.67, 1.85, 24.41], [5.06, 6.24, 7.19], [2.46, 10.3, 7.19], [3.25, 6.45, 6.96], [0.66, 10.09, 6.97], [5.18, 9.17, 8.51], [2.59, 7.37, 8.51], [3.23, 9.19, 8.55], [0.64, 7.35, 8.55], [5.18, 6.42, 10.17], [2.59, 10.11, 10.17], [3.22, 6.44, 10.14], [0.63, 10.09, 10.14], [5.18, 9.19, 11.74], [2.59, 7.35, 11.74], [3.23, 9.19, 11.74], [0.64, 7.35, 11.74], [5.18, 6.43, 13.33], [2.59, 10.11, 13.33], [3.23, 6.43, 13.33], [0.64, 10.11, 13.33], [5.18, 9.19, 14.92], [2.59, 7.35, 14.92], [3.23, 9.19, 14.92], [0.64, 7.35, 14.92], [5.18, 6.43, 16.51], [2.59, 10.11, 16.51], [3.23, 6.43, 16.51], [0.64, 10.11, 16.51], [5.18, 9.19, 18.1], [2.59, 7.35, 18.1], [3.23, 9.19, 18.1], [0.64, 7.35, 18.1], [0.0, 6.43, 19.69], [2.59, 10.11, 19.69], [3.23, 6.43, 19.69], [0.64, 10.11, 19.69], [0.0, 9.18, 21.28], [2.59, 7.36, 21.26], [3.23, 9.2, 21.28], [0.64, 7.35, 21.27], [0.01, 6.43, 22.9], [2.6, 10.12, 22.91], [3.25, 6.43, 22.86], [0.65, 10.11, 22.89], [5.09, 9.03, 24.32], [2.49, 7.51, 24.25], [3.26, 9.18, 24.44], [0.67, 7.34, 24.44], [0.63, 7.77, 50.7], [2.7, 7.76, 50.71], [1.67, 9.6, 49.17], [4.26, 9.6, 48.28], [1.67, 7.76, 47.35], [4.26, 7.77, 46.46], [3.21, 9.61, 44.94], [0.11, 9.59, 44.93], [1.83, 7.79, 41.89], [3.9, 7.75, 41.89], [2.87, 9.61, 40.36], [0.28, 9.6, 39.46], [2.87, 7.77, 38.53], [0.27, 7.77, 37.64], [4.41, 9.61, 36.11], [1.3, 9.59, 36.1], [3.03, 7.79, 33.06], [5.1, 7.75, 33.06], [4.07, 9.61, 31.53], [1.45, 9.59, 30.64], [4.06, 7.77, 29.69], [1.45, 7.77, 28.78], [0.52, 9.63, 27.11], [2.57, 9.62, 27.41], [0.63, 0.42, 50.7], [2.7, 0.41, 50.71], [1.67, 2.25, 49.17], [4.26, 2.25, 48.28], [1.67, 0.41, 47.35], [4.26, 0.42, 46.46], [3.21, 2.26, 44.94], [0.11, 2.24, 44.93], [1.83, 0.44, 41.89], [3.9, 0.41, 41.89], [2.87, 2.26, 40.36], [0.28, 2.25, 39.46], [2.87, 0.42, 38.53], [0.27, 0.42, 37.64], [4.41, 2.26, 36.11], [1.3, 2.24, 36.1], [3.03, 0.44, 33.06], [5.1, 0.41, 33.06], [4.07, 2.26, 31.53], [1.49, 2.27, 30.65], [4.06, 0.42, 29.7], [1.45, 0.42, 28.84], [0.39, 2.29, 27.39], [2.46, 2.18, 27.23], [0.63, 4.1, 50.7], [2.7, 4.08, 50.71], [1.67, 5.93, 49.17], [4.26, 5.93, 48.28], [1.67, 4.09, 47.35], [4.26, 4.09, 46.46], [3.21, 5.94, 44.94], [0.11, 5.92, 44.93], [1.83, 4.11, 41.89], [3.9, 4.08, 41.89], [2.87, 5.93, 40.36], [0.28, 5.93, 39.46], [2.87, 4.09, 38.53], [0.27, 4.09, 37.64], [4.41, 5.94, 36.11], [1.3, 5.92, 36.1], [3.03, 4.11, 33.06], [5.1, 4.08, 33.06], [4.07, 5.93, 31.53], [1.49, 5.94, 30.63], [4.08, 4.1, 29.69], [1.52, 4.1, 28.8], [0.41, 5.88, 27.3], [2.49, 5.99, 27.18]], "largest_force_eV_per_A": 0.048}, "run_times": ["structure search with the learned potential PET-MAD and D3 (168 atoms): 236 s on 16 vCPUs (AMD EPYC).", "r²SCAN+rVV10 potentials and edges of a bulk crystal in our DFT code, 2 runs (4 to 8 atoms): 6 to 7 s each on 16 vCPUs (Intel Xeon).", "HSE06 band edges of a bulk crystal in our DFT code, 2 runs (4 to 8 atoms): 9 to 13 s each on 16 vCPUs (Intel Xeon).", "r²SCAN+rVV10 relaxation of a slab in our DFT code, 3 runs (72 to 168 atoms): 73 to 520 s each on 16 vCPUs (Intel Xeon).", "r²SCAN+rVV10 single point of a slab in our DFT code, 3 runs (72 to 168 atoms): 35 to 139 s each on 16 vCPUs (AMD EPYC, Intel Xeon)."]}